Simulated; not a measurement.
{"series": "Thermal ALD on CoSi(100) from Co2(CO)8", "what_changes": "the co-reactant", "about": "These values are gathered from the members' own records, and the series may have further members that aren't given here. A pair of members is compared in the methods that have both. The methods disagree on it if two put it in opposite orders, each by more than any stated margin, and it's otherwise too close to tell if one is within that margin. Signs are counted likewise. A percentage is null where the mean size is within the margin. Agreement between methods doesn't show that they're right.", "quantities": [{"quantity": "the lowest temperature at which the film grows, limited or not, in K", "methods_and_checks": ["Our own mean-field simulations of thermal ALD on one face of the film, every 25 °C from 50 to 650 °C, with rate constants from plane-wave DFT: rev-vdW-DF2's structures and vibrations, and each functional's single points. Doses are 10 Pa of the precursor for 2 s and 100 Pa of each co-reactant for 10 s. optB88-vdW is close kin to rev-vdW-DF2, and RPBE has no dispersion, which can give a molecule a false barrier to landing. The model has only the film's own surface and buries free carbon only where a quantity says so, so it can miss the decomposition that ends a real window. It assumes that by-products never return, so that an uphill cycle can run, that a dose of Si or B limits itself, and that just one layer of a compound film can react in a cycle, and mixes freely. It also assumes that H and a co-reactant's own species don't crowd the precursor's, though in DFT's layers they do. Many windows rest on that, so a note gives rev-vdW-DF2's value with shared crowding where it differs. Each cycle has its own list of steps, whose choice can change a carbon-bearing precursor's growth hundreds of times, and decide whether there is any. A full layer can jam, since a step's products need their whole size in it, which can give a false lack of growth. Growth can be very sensitive to those sizes: making one residue 7% smaller cut one cycle's a hundredfold, and giving fragments that differ only in H their own sizes, in place of one, moved some onsets by over 200 K, in several functionals alike. Growth counts as the film's where it's near its composition, the precursor doesn't go on depositing with its residues, and no one foreign solid stays favoured, with over one atom a nm² of its foreign elements on the face, through all the doses (in unlimited growth, the precursor's) of the last cycle, or of most of the last ones where they swing. One usually is after some dose, so a real film may be impure. Growth doesn't count as self-limited where a longer dose of the precursor, or of a co-reactant with Al or Zn, was found to raise the deposit steeply, to several layers. All four functionals put every checked deposition from a halide, a carbonyl or RuO4 too far uphill, by about half of its enthalpy's mean size, so a lack of growth, or etching, may be false even where they agree. This model missed our pass mark against published processes (70% of each outcome right, and temperatures within 50 K, better than guessing their median and 75% in order). So did an earlier version, whose cases guided its changes. It ran at its own doses, on flat faces, and is fitted to no case, but wasn't built blind to any. Growth counted, self-limited or not, at any temperature that the paper tried, unless one foreign solid stayed favoured. The figures are rev-vdW-DF2's. Its new cases are too few for a pass. Of 6 processes that grew the metal, it grew it in 3, but all of those are just old cases with one more dose. In 6 that grew an oxide or a nitride, it grew no metal, but nothing else either. For 7 precursors, its temperatures of decomposition were a mean 219 K from the published ones (42% of the absolute temperature; +162 K with its sign), or 120 K (23%; +40 K) if their carbon can become graphite, against 85 K for guessing their median. Many of the published ones are only upper bounds, and one is disputed. On the old cases, which are no test of the changes, it grew the metal in 19 of the 24 that did (RPBE in 4, and rev-vdW-DF2 in 2 if every adsorbate crowds every other), and wrongly in 3 of the 11 that didn't. It was off by 78 K (16%; +58 K) in 18 lowest reported temperatures of growth, against 47 K for guessing, and by 267 K (50%; +255 K) in 8 of decomposition, or 126 K (24%; +37 K) with graphite, against 86 K. Temperatures outside 50 to 650 °C count as those ends, and without graphite 9 of the 15 precursors didn't decompose below 650 °C. Most of the processes that grew the metal burn the ligands of Ru, Rh or Ir, and none confirms the model's growth from a chloride, or of a silicide or an aluminide. The model also missed our pass mark on published processes for Co, Cu, Ni, Pt, W and four nitrides, with no silicide or aluminide among them. They were listed beforehand, but the model was then changed after runs on closely related cycles, and a few weren't calculated. In rev-vdW-DF2 it grew the metal in 13 of 15 that did (7 if every adsorbate crowds every other, and 4 in RPBE), though two of those were only a Cu precursor's own decomposition. The count stayed at 13 until more of nitrogen's steps were added, which made it 14, but that came after these results had been seen, so the gain is no test. It grew the metal in just 2 of 12 more that had been set aside as poorer tests. It grew a conducting nitride in 2 of 10 that did, and only from 450 °C. Of 28 that gave an oxide, another nitride or nothing, it wrongly grew the conductor in 11 (4 with that crowding), and nothing in 14. With O₂ or O₃ as the only co-reactant, all 12 processes of Co, Cu, Ni and W really gave oxides, but it gave the metal in 7. It was off by a mean 122 K (23% of the absolute temperature; +89 K with its sign) in 11 lowest reported temperatures of growth, most of all on the nitrides, against 79 K for guessing their median. In 11 temperatures of decomposition, many only bounds and none on Cu or Ni, it was off by 264 K (51%; +264 K), or 135 K (26%; +84 K) with graphite, against 66 K. Those figures count as 650 °C the 2 that didn't grow below that, and the 7 that didn't decompose (1 with graphite)."], "members": [{"member": "Si2Cl6 and then H2", "note": "None up to 923 K in rev-vdW-DF2, r²SCAN+rVV10, optB88-vdW and RPBE. Any metal from the precursor by itself grows at this compound face's rates, though it would soon cover the face, so such growth may be false. The precursor's carbon has no sink in the model's main runs, so any that stays shuts the face, and limits the growth by assumption. A lack of deposition by the precursor alone, or a window's upper end, is therefore no sign that it's stable. In the other limit, if its carbon can also become graphite with no barrier, which may be too easy, the precursor alone first goes on depositing at 125 °C in rev-vdW-DF2. Only bare C atoms and chains become graphite, so any other fragments can jam the face, and delay that by over 100 K."}, {"member": "Si2H6", "note": "None up to 923 K in rev-vdW-DF2, r²SCAN+rVV10, optB88-vdW and RPBE. With shared crowding, 373 K. Any metal from the precursor by itself grows at this compound face's rates, though it would soon cover the face, so such growth may be false. The precursor's carbon has no sink in the model's main runs, so any that stays shuts the face, and limits the growth by assumption. A lack of deposition by the precursor alone, or a window's upper end, is therefore no sign that it's stable. In the other limit, if its carbon can also become graphite with no barrier, which may be too easy, the precursor alone first goes on depositing at 125 °C in rev-vdW-DF2. Only bare C atoms and chains become graphite, so any other fragments can jam the face, and delay that by over 100 K."}, {"member": "Si3H8", "note": "None up to 923 K in rev-vdW-DF2, r²SCAN+rVV10, optB88-vdW and RPBE. Any metal from the precursor by itself grows at this compound face's rates, though it would soon cover the face, so such growth may be false. The precursor's carbon has no sink in the model's main runs, so any that stays shuts the face, and limits the growth by assumption. A lack of deposition by the precursor alone, or a window's upper end, is therefore no sign that it's stable. In the other limit, if its carbon can also become graphite with no barrier, which may be too easy, the precursor alone first goes on depositing at 125 °C in rev-vdW-DF2. Only bare C atoms and chains become graphite, so any other fragments can jam the face, and delay that by over 100 K."}, {"member": "SiCl4 and then H2", "note": "None up to 923 K in rev-vdW-DF2, r²SCAN+rVV10, optB88-vdW and RPBE. Any metal from the precursor by itself grows at this compound face's rates, though it would soon cover the face, so such growth may be false. The precursor's carbon has no sink in the model's main runs, so any that stays shuts the face, and limits the growth by assumption. A lack of deposition by the precursor alone, or a window's upper end, is therefore no sign that it's stable. In the other limit, if its carbon can also become graphite with no barrier, which may be too easy, the precursor alone first goes on depositing at 125 °C in rev-vdW-DF2. Only bare C atoms and chains become graphite, so any other fragments can jam the face, and delay that by over 100 K."}, {"member": "SiH2Cl2", "note": "None up to 923 K in rev-vdW-DF2, r²SCAN+rVV10 and optB88-vdW. The cycles already deposit from 898 K in optB88-vdW (solid C), and only the favouring of that solid keeps this from counting. How much of it would form wasn't calculated. At 600 °C in RPBE the deposit's ratio of Si to Co is over an eighth off 1, so some or all of it is another silicide or the metal, though it counts as CoSi. Any metal from the precursor by itself grows at this compound face's rates, though it would soon cover the face, so such growth may be false. The precursor's carbon has no sink in the model's main runs, so any that stays shuts the face, and limits the growth by assumption. A lack of deposition by the precursor alone, or a window's upper end, is therefore no sign that it's stable. In the other limit, if its carbon can also become graphite with no barrier, which may be too easy, the precursor alone first goes on depositing at 125 °C in rev-vdW-DF2. Only bare C atoms and chains become graphite, so any other fragments can jam the face, and delay that by over 100 K. ", "RPBE": 873.0}, {"member": "SiH2I2", "note": "None up to 923 K in rev-vdW-DF2, r²SCAN+rVV10 and optB88-vdW. The cycles already deposit from 698 K in RPBE (solid C), and only the favouring of that solid keeps this from counting. How much of it would form wasn't calculated. At 650 °C in RPBE the deposit's ratio of Si to Co is over an eighth off 1, so some or all of it is another silicide or the metal, though it counts as CoSi. Any metal from the precursor by itself grows at this compound face's rates, though it would soon cover the face, so such growth may be false. The precursor's carbon has no sink in the model's main runs, so any that stays shuts the face, and limits the growth by assumption. A lack of deposition by the precursor alone, or a window's upper end, is therefore no sign that it's stable. In the other limit, if its carbon can also become graphite with no barrier, which may be too easy, the precursor alone first goes on depositing at 125 °C in rev-vdW-DF2. Only bare C atoms and chains become graphite, so any other fragments can jam the face, and delay that by over 100 K. ", "RPBE": 923.0}, {"member": "SiH3CH3", "note": "None up to 923 K in rev-vdW-DF2, r²SCAN+rVV10 and optB88-vdW. The cycles already deposit from 373 K in RPBE (solid C), and only the favouring of that solid keeps this from counting. How much of it would form wasn't calculated. At 650 °C in RPBE the deposit's ratio of Si to Co is over an eighth off 1, so some or all of it is another silicide or the metal, though it counts as CoSi. Any metal from the precursor by itself grows at this compound face's rates, though it would soon cover the face, so such growth may be false. The precursor's carbon has no sink in the model's main runs, so any that stays shuts the face, and limits the growth by assumption. A lack of deposition by the precursor alone, or a window's upper end, is therefore no sign that it's stable. In the other limit, if its carbon can also become graphite with no barrier, which may be too easy, the precursor alone first goes on depositing at 125 °C in rev-vdW-DF2. Only bare C atoms and chains become graphite, so any other fragments can jam the face, and delay that by over 100 K.", "RPBE": 923.0}, {"member": "SiH3Cl", "note": "None up to 923 K in rev-vdW-DF2, r²SCAN+rVV10, optB88-vdW and RPBE. Any metal from the precursor by itself grows at this compound face's rates, though it would soon cover the face, so such growth may be false. The precursor's carbon has no sink in the model's main runs, so any that stays shuts the face, and limits the growth by assumption. A lack of deposition by the precursor alone, or a window's upper end, is therefore no sign that it's stable. In the other limit, if its carbon can also become graphite with no barrier, which may be too easy, the precursor alone first goes on depositing at 125 °C in rev-vdW-DF2. Only bare C atoms and chains become graphite, so any other fragments can jam the face, and delay that by over 100 K. CoCl2 leaves as fast as its vapour pressure in the model allows at 275 °C in r²SCAN+rVV10. That rate is an upper bound, and the pressure can be several powers of ten off, so any etching, onset or end of growth there is unsure."}, {"member": "SiH3N(CH3)2", "note": "None up to 923 K in rev-vdW-DF2, r²SCAN+rVV10 and optB88-vdW. The cycles already deposit from 498 K in RPBE (solid C), and only the favouring of that solid keeps this from counting. How much of it would form wasn't calculated. Any metal from the precursor by itself grows at this compound face's rates, though it would soon cover the face, so such growth may be false. The precursor's carbon has no sink in the model's main runs, so any that stays shuts the face, and limits the growth by assumption. A lack of deposition by the precursor alone, or a window's upper end, is therefore no sign that it's stable. In the other limit, if its carbon can also become graphite with no barrier, which may be too easy, the precursor alone first goes on depositing at 125 °C in rev-vdW-DF2. Only bare C atoms and chains become graphite, so any other fragments can jam the face, and delay that by over 100 K. At 275 °C in r²SCAN+rVV10; 225 to 250 °C in RPBE the cycles don't settle, but swing, and their mean is given. Such swings need the model's uniform layer, and may not be real.", "RPBE": 823.0}, {"member": "SiH4", "note": "None up to 923 K in rev-vdW-DF2, r²SCAN+rVV10, optB88-vdW and RPBE. Any metal from the precursor by itself grows at this compound face's rates, though it would soon cover the face, so such growth may be false. The precursor's carbon has no sink in the model's main runs, so any that stays shuts the face, and limits the growth by assumption. A lack of deposition by the precursor alone, or a window's upper end, is therefore no sign that it's stable. In the other limit, if its carbon can also become graphite with no barrier, which may be too easy, the precursor alone first goes on depositing at 125 °C in rev-vdW-DF2. Only bare C atoms and chains become graphite, so any other fragments can jam the face, and delay that by over 100 K."}, {"member": "SiH4 and then H2", "note": "None up to 923 K in rev-vdW-DF2, r²SCAN+rVV10, optB88-vdW and RPBE. Any metal from the precursor by itself grows at this compound face's rates, though it would soon cover the face, so such growth may be false. The precursor's carbon has no sink in the model's main runs, so any that stays shuts the face, and limits the growth by assumption. A lack of deposition by the precursor alone, or a window's upper end, is therefore no sign that it's stable. In the other limit, if its carbon can also become graphite with no barrier, which may be too easy, the precursor alone first goes on depositing at 125 °C in rev-vdW-DF2. Only bare C atoms and chains become graphite, so any other fragments can jam the face, and delay that by over 100 K."}, {"member": "SiHCl3 and then H2", "note": "None up to 923 K in rev-vdW-DF2, r²SCAN+rVV10, optB88-vdW and RPBE. The cycles already deposit from 473 K in rev-vdW-DF2 (solid C) and 898 K in r²SCAN+rVV10 (solid C), and only the favouring of that solid keeps this from counting. How much of it would form wasn't calculated. Any metal from the precursor by itself grows at this compound face's rates, though it would soon cover the face, so such growth may be false. The precursor's carbon has no sink in the model's main runs, so any that stays shuts the face, and limits the growth by assumption. A lack of deposition by the precursor alone, or a window's upper end, is therefore no sign that it's stable. In the other limit, if its carbon can also become graphite with no barrier, which may be too easy, the precursor alone first goes on depositing at 125 °C in rev-vdW-DF2. Only bare C atoms and chains become graphite, so any other fragments can jam the face, and delay that by over 100 K."}]}, {"quantity": "the width of the film's window of self-limited growth up to 400 °C, in K (25 for each temperature in it)", "methods_and_checks": ["Our own mean-field simulations of thermal ALD on one face of the film, every 25 °C from 50 to 650 °C, with rate constants from plane-wave DFT: rev-vdW-DF2's structures and vibrations, and each functional's single points. Doses are 10 Pa of the precursor for 2 s and 100 Pa of each co-reactant for 10 s. optB88-vdW is close kin to rev-vdW-DF2, and RPBE has no dispersion, which can give a molecule a false barrier to landing. The model has only the film's own surface and buries free carbon only where a quantity says so, so it can miss the decomposition that ends a real window. It assumes that by-products never return, so that an uphill cycle can run, that a dose of Si or B limits itself, and that just one layer of a compound film can react in a cycle, and mixes freely. It also assumes that H and a co-reactant's own species don't crowd the precursor's, though in DFT's layers they do. Many windows rest on that, so a note gives rev-vdW-DF2's value with shared crowding where it differs. Each cycle has its own list of steps, whose choice can change a carbon-bearing precursor's growth hundreds of times, and decide whether there is any. A full layer can jam, since a step's products need their whole size in it, which can give a false lack of growth. Growth can be very sensitive to those sizes: making one residue 7% smaller cut one cycle's a hundredfold, and giving fragments that differ only in H their own sizes, in place of one, moved some onsets by over 200 K, in several functionals alike. Growth counts as the film's where it's near its composition, the precursor doesn't go on depositing with its residues, and no one foreign solid stays favoured, with over one atom a nm² of its foreign elements on the face, through all the doses (in unlimited growth, the precursor's) of the last cycle, or of most of the last ones where they swing. One usually is after some dose, so a real film may be impure. Growth doesn't count as self-limited where a longer dose of the precursor, or of a co-reactant with Al or Zn, was found to raise the deposit steeply, to several layers. All four functionals put every checked deposition from a halide, a carbonyl or RuO4 too far uphill, by about half of its enthalpy's mean size, so a lack of growth, or etching, may be false even where they agree. This model missed our pass mark against published processes (70% of each outcome right, and temperatures within 50 K, better than guessing their median and 75% in order). So did an earlier version, whose cases guided its changes. It ran at its own doses, on flat faces, and is fitted to no case, but wasn't built blind to any. Growth counted, self-limited or not, at any temperature that the paper tried, unless one foreign solid stayed favoured. The figures are rev-vdW-DF2's. Its new cases are too few for a pass. Of 6 processes that grew the metal, it grew it in 3, but all of those are just old cases with one more dose. In 6 that grew an oxide or a nitride, it grew no metal, but nothing else either. For 7 precursors, its temperatures of decomposition were a mean 219 K from the published ones (42% of the absolute temperature; +162 K with its sign), or 120 K (23%; +40 K) if their carbon can become graphite, against 85 K for guessing their median. Many of the published ones are only upper bounds, and one is disputed. On the old cases, which are no test of the changes, it grew the metal in 19 of the 24 that did (RPBE in 4, and rev-vdW-DF2 in 2 if every adsorbate crowds every other), and wrongly in 3 of the 11 that didn't. It was off by 78 K (16%; +58 K) in 18 lowest reported temperatures of growth, against 47 K for guessing, and by 267 K (50%; +255 K) in 8 of decomposition, or 126 K (24%; +37 K) with graphite, against 86 K. Temperatures outside 50 to 650 °C count as those ends, and without graphite 9 of the 15 precursors didn't decompose below 650 °C. Most of the processes that grew the metal burn the ligands of Ru, Rh or Ir, and none confirms the model's growth from a chloride, or of a silicide or an aluminide. The model also missed our pass mark on published processes for Co, Cu, Ni, Pt, W and four nitrides, with no silicide or aluminide among them. They were listed beforehand, but the model was then changed after runs on closely related cycles, and a few weren't calculated. In rev-vdW-DF2 it grew the metal in 13 of 15 that did (7 if every adsorbate crowds every other, and 4 in RPBE), though two of those were only a Cu precursor's own decomposition. The count stayed at 13 until more of nitrogen's steps were added, which made it 14, but that came after these results had been seen, so the gain is no test. It grew the metal in just 2 of 12 more that had been set aside as poorer tests. It grew a conducting nitride in 2 of 10 that did, and only from 450 °C. Of 28 that gave an oxide, another nitride or nothing, it wrongly grew the conductor in 11 (4 with that crowding), and nothing in 14. With O₂ or O₃ as the only co-reactant, all 12 processes of Co, Cu, Ni and W really gave oxides, but it gave the metal in 7. It was off by a mean 122 K (23% of the absolute temperature; +89 K with its sign) in 11 lowest reported temperatures of growth, most of all on the nitrides, against 79 K for guessing their median. In 11 temperatures of decomposition, many only bounds and none on Cu or Ni, it was off by 264 K (51%; +264 K), or 135 K (26%; +84 K) with graphite, against 66 K. Those figures count as 650 °C the 2 that didn't grow below that, and the 7 that didn't decompose (1 with graphite)."], "members": [{"member": "Si2Cl6 and then H2", "note": "Any metal from the precursor by itself grows at this compound face's rates, though it would soon cover the face, so such growth may be false. The precursor's carbon has no sink in the model's main runs, so any that stays shuts the face, and limits the growth by assumption. A lack of deposition by the precursor alone, or a window's upper end, is therefore no sign that it's stable. In the other limit, if its carbon can also become graphite with no barrier, which may be too easy, the precursor alone first goes on depositing at 125 °C in rev-vdW-DF2. Only bare C atoms and chains become graphite, so any other fragments can jam the face, and delay that by over 100 K.", "rev-vdW-DF2": 0.0, "r²SCAN+rVV10": 0.0, "optB88-vdW": 0.0, "RPBE": 0.0}, {"member": "Si2H6", "note": "With shared crowding, 25 K. Any metal from the precursor by itself grows at this compound face's rates, though it would soon cover the face, so such growth may be false. The precursor's carbon has no sink in the model's main runs, so any that stays shuts the face, and limits the growth by assumption. A lack of deposition by the precursor alone, or a window's upper end, is therefore no sign that it's stable. In the other limit, if its carbon can also become graphite with no barrier, which may be too easy, the precursor alone first goes on depositing at 125 °C in rev-vdW-DF2. Only bare C atoms and chains become graphite, so any other fragments can jam the face, and delay that by over 100 K.", "rev-vdW-DF2": 0.0, "r²SCAN+rVV10": 0.0, "optB88-vdW": 0.0, "RPBE": 0.0}, {"member": "Si3H8", "note": "Any metal from the precursor by itself grows at this compound face's rates, though it would soon cover the face, so such growth may be false. The precursor's carbon has no sink in the model's main runs, so any that stays shuts the face, and limits the growth by assumption. A lack of deposition by the precursor alone, or a window's upper end, is therefore no sign that it's stable. In the other limit, if its carbon can also become graphite with no barrier, which may be too easy, the precursor alone first goes on depositing at 125 °C in rev-vdW-DF2. Only bare C atoms and chains become graphite, so any other fragments can jam the face, and delay that by over 100 K.", "rev-vdW-DF2": 0.0, "r²SCAN+rVV10": 0.0, "optB88-vdW": 0.0, "RPBE": 0.0}, {"member": "SiCl4 and then H2", "note": "Any metal from the precursor by itself grows at this compound face's rates, though it would soon cover the face, so such growth may be false. The precursor's carbon has no sink in the model's main runs, so any that stays shuts the face, and limits the growth by assumption. A lack of deposition by the precursor alone, or a window's upper end, is therefore no sign that it's stable. In the other limit, if its carbon can also become graphite with no barrier, which may be too easy, the precursor alone first goes on depositing at 125 °C in rev-vdW-DF2. Only bare C atoms and chains become graphite, so any other fragments can jam the face, and delay that by over 100 K.", "rev-vdW-DF2": 0.0, "r²SCAN+rVV10": 0.0, "optB88-vdW": 0.0, "RPBE": 0.0}, {"member": "SiH2Cl2", "note": "At 600 °C in RPBE the deposit's ratio of Si to Co is over an eighth off 1, so some or all of it is another silicide or the metal, though it counts as CoSi. Any metal from the precursor by itself grows at this compound face's rates, though it would soon cover the face, so such growth may be false. The precursor's carbon has no sink in the model's main runs, so any that stays shuts the face, and limits the growth by assumption. A lack of deposition by the precursor alone, or a window's upper end, is therefore no sign that it's stable. In the other limit, if its carbon can also become graphite with no barrier, which may be too easy, the precursor alone first goes on depositing at 125 °C in rev-vdW-DF2. Only bare C atoms and chains become graphite, so any other fragments can jam the face, and delay that by over 100 K. ", "rev-vdW-DF2": 0.0, "r²SCAN+rVV10": 0.0, "optB88-vdW": 0.0, "RPBE": 0.0}, {"member": "SiH2I2", "note": "At 650 °C in RPBE the deposit's ratio of Si to Co is over an eighth off 1, so some or all of it is another silicide or the metal, though it counts as CoSi. Any metal from the precursor by itself grows at this compound face's rates, though it would soon cover the face, so such growth may be false. The precursor's carbon has no sink in the model's main runs, so any that stays shuts the face, and limits the growth by assumption. A lack of deposition by the precursor alone, or a window's upper end, is therefore no sign that it's stable. In the other limit, if its carbon can also become graphite with no barrier, which may be too easy, the precursor alone first goes on depositing at 125 °C in rev-vdW-DF2. Only bare C atoms and chains become graphite, so any other fragments can jam the face, and delay that by over 100 K. ", "rev-vdW-DF2": 0.0, "r²SCAN+rVV10": 0.0, "optB88-vdW": 0.0, "RPBE": 0.0}, {"member": "SiH3CH3", "note": "At 650 °C in RPBE the deposit's ratio of Si to Co is over an eighth off 1, so some or all of it is another silicide or the metal, though it counts as CoSi. Any metal from the precursor by itself grows at this compound face's rates, though it would soon cover the face, so such growth may be false. The precursor's carbon has no sink in the model's main runs, so any that stays shuts the face, and limits the growth by assumption. A lack of deposition by the precursor alone, or a window's upper end, is therefore no sign that it's stable. In the other limit, if its carbon can also become graphite with no barrier, which may be too easy, the precursor alone first goes on depositing at 125 °C in rev-vdW-DF2. Only bare C atoms and chains become graphite, so any other fragments can jam the face, and delay that by over 100 K.", "rev-vdW-DF2": 0.0, "r²SCAN+rVV10": 0.0, "optB88-vdW": 0.0, "RPBE": 0.0}, {"member": "SiH3Cl", "note": "Any metal from the precursor by itself grows at this compound face's rates, though it would soon cover the face, so such growth may be false. The precursor's carbon has no sink in the model's main runs, so any that stays shuts the face, and limits the growth by assumption. A lack of deposition by the precursor alone, or a window's upper end, is therefore no sign that it's stable. In the other limit, if its carbon can also become graphite with no barrier, which may be too easy, the precursor alone first goes on depositing at 125 °C in rev-vdW-DF2. Only bare C atoms and chains become graphite, so any other fragments can jam the face, and delay that by over 100 K. CoCl2 leaves as fast as its vapour pressure in the model allows at 275 °C in r²SCAN+rVV10. That rate is an upper bound, and the pressure can be several powers of ten off, so any etching, onset or end of growth there is unsure.", "rev-vdW-DF2": 0.0, "r²SCAN+rVV10": 0.0, "optB88-vdW": 0.0, "RPBE": 0.0}, {"member": "SiH3N(CH3)2", "note": "Any metal from the precursor by itself grows at this compound face's rates, though it would soon cover the face, so such growth may be false. The precursor's carbon has no sink in the model's main runs, so any that stays shuts the face, and limits the growth by assumption. A lack of deposition by the precursor alone, or a window's upper end, is therefore no sign that it's stable. In the other limit, if its carbon can also become graphite with no barrier, which may be too easy, the precursor alone first goes on depositing at 125 °C in rev-vdW-DF2. Only bare C atoms and chains become graphite, so any other fragments can jam the face, and delay that by over 100 K. At 275 °C in r²SCAN+rVV10; 225 to 250 °C in RPBE the cycles don't settle, but swing, and their mean is given. Such swings need the model's uniform layer, and may not be real.", "rev-vdW-DF2": 0.0, "r²SCAN+rVV10": 0.0, "optB88-vdW": 0.0, "RPBE": 0.0}, {"member": "SiH4", "note": "Any metal from the precursor by itself grows at this compound face's rates, though it would soon cover the face, so such growth may be false. The precursor's carbon has no sink in the model's main runs, so any that stays shuts the face, and limits the growth by assumption. A lack of deposition by the precursor alone, or a window's upper end, is therefore no sign that it's stable. In the other limit, if its carbon can also become graphite with no barrier, which may be too easy, the precursor alone first goes on depositing at 125 °C in rev-vdW-DF2. Only bare C atoms and chains become graphite, so any other fragments can jam the face, and delay that by over 100 K.", "rev-vdW-DF2": 0.0, "r²SCAN+rVV10": 0.0, "optB88-vdW": 0.0, "RPBE": 0.0}, {"member": "SiH4 and then H2", "note": "Any metal from the precursor by itself grows at this compound face's rates, though it would soon cover the face, so such growth may be false. The precursor's carbon has no sink in the model's main runs, so any that stays shuts the face, and limits the growth by assumption. A lack of deposition by the precursor alone, or a window's upper end, is therefore no sign that it's stable. In the other limit, if its carbon can also become graphite with no barrier, which may be too easy, the precursor alone first goes on depositing at 125 °C in rev-vdW-DF2. Only bare C atoms and chains become graphite, so any other fragments can jam the face, and delay that by over 100 K.", "rev-vdW-DF2": 0.0, "r²SCAN+rVV10": 0.0, "optB88-vdW": 0.0, "RPBE": 0.0}, {"member": "SiHCl3 and then H2", "note": "Any metal from the precursor by itself grows at this compound face's rates, though it would soon cover the face, so such growth may be false. The precursor's carbon has no sink in the model's main runs, so any that stays shuts the face, and limits the growth by assumption. A lack of deposition by the precursor alone, or a window's upper end, is therefore no sign that it's stable. In the other limit, if its carbon can also become graphite with no barrier, which may be too easy, the precursor alone first goes on depositing at 125 °C in rev-vdW-DF2. Only bare C atoms and chains become graphite, so any other fragments can jam the face, and delay that by over 100 K.", "rev-vdW-DF2": 0.0, "r²SCAN+rVV10": 0.0, "optB88-vdW": 0.0, "RPBE": 0.0}], "agreement": {"margin": 25.0, "all methods but RPBE": {"on_each_member's_sign": {"agree": 0, "disagree": 0, "too_close_to_tell": 12}, "on_each_pair's_order": {"agree": 0, "disagree": 0, "too_close_to_tell": 66}}, "all methods": {"on_each_member's_sign": {"agree": 0, "disagree": 0, "too_close_to_tell": 12}, "on_each_pair's_order": {"agree": 0, "disagree": 0, "too_close_to_tell": 66}}, "r²SCAN+rVV10 against rev-vdW-DF2": {"on_each_member's_sign": {"agree": 0, "disagree": 0, "too_close_to_tell": 12}, "on_each_pair's_order": {"agree": 0, "disagree": 0, "too_close_to_tell": 66}, "mean_difference": 0.0, "mean_absolute_difference_as_percent_of_the_mean_size": null, "mean_absolute_difference_in_changes_between_members_as_percent_of_their_mean_size": null}, "optB88-vdW against rev-vdW-DF2": {"on_each_member's_sign": {"agree": 0, "disagree": 0, "too_close_to_tell": 12}, "on_each_pair's_order": {"agree": 0, "disagree": 0, "too_close_to_tell": 66}, "mean_difference": 0.0, "mean_absolute_difference_as_percent_of_the_mean_size": null, "mean_absolute_difference_in_changes_between_members_as_percent_of_their_mean_size": null}, "RPBE against rev-vdW-DF2": {"on_each_member's_sign": {"agree": 0, "disagree": 0, "too_close_to_tell": 12}, "on_each_pair's_order": {"agree": 0, "disagree": 0, "too_close_to_tell": 66}, "mean_difference": 0.0, "mean_absolute_difference_as_percent_of_the_mean_size": null, "mean_absolute_difference_in_changes_between_members_as_percent_of_their_mean_size": null}}}]}